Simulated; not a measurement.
{"material": "R-3m LiPb(11-20) on P-4m2 CdZnTe₂(112) [zincblende (110)]", "family": "metals on semiconductors and insulators", "design": {"substrate": "CdZnTe2", "film": "LiPb", "fit": 1}, "method": "One abrupt interface between two stoichiometric slabs in vacuum, at 0 K, with the film strained to the substrate. Indices are on the axes of each space group's standard setting. Each crystal was relaxed beforehand in r²SCAN+rVV10 in VASP. The learned potential PET-MAD ranked its faces and endings, and with D3 chose the arrangement, and but for magnetic metals and some other magnets set the film's thinning and inner displacements and each slab's far face, which DFT holds as they are. r²SCAN+rVV10 in our DFT code (PAW, 480 eV, dipole correction) relaxed up to 6 Å on each side of the interface, and the same atoms of each slab alone, for up to three pairs of endings. The values are those of the pair with the highest work of separation less the cost of its two cuts, which is the potential's less what the bare slabs gain in DFT. Band edges are those of the unstrained bulk crystals in HSE06, plus any spin–orbit shift from r²SCAN in VASP, lined up by the atoms' potentials in each slab's middle, and followed to the interface along any field there.", "check_against_measurements": {"summary": "The barriers were compared with published measurements on 249 pairs, whatever face was measured and with a pair's two barriers related by its measured gap, and were 0.45 eV off for electrons and 0.53 for holes (root mean square), with the largest misses on wide gaps. Their differences between two substrates under one metal beat predicting none, though for electrons only narrowly without the gaps of over 5 eV, but those between two metals on one substrate didn't: they were 0.44 eV off against 0.38, though 70% of those measured at 0.2 eV or more had the right sign. The works were compared with those of 62 pairs, mostly from liquid drops on ceramics or glass and then raised by 28% (the median by which the solid metals' calculated surface energies exceed their liquids' measured surface tensions), and were 0.76 J/m² too high on average, most of all on nitrides, SiC and diamond, and their differences were worse than predicting none (1.04 against 0.54 J/m²). The dipole is unchecked. Where two metals' barriers were calculated to differ by 0.65 eV or more, the measured difference was typically a third of that, so a ranking of metals is the calculation's, and may not hold in real contacts. The 25 electron barriers that were calculated at 0.6 eV or less, with 1.5 eV or more for holes, were 0.5 eV too low on average. About a fifth of the library was added after this comparison: most of its magnets, ordered alloys and semimetals, every crystal of over 24 atoms, and those with Pr, Nd or a noble gas. Eleven electron barriers with those metals, seven of them Cr's, were then 0.77 eV off, or 0.43 without Cr on BN, which was 2.2 eV too low. Three more were stopped unfinished.", "properties": {"electron barrier": {"bar": "missed, with an error in a change of substrate of 0.63 eV, against a bar of 0.40 and 1.31 for predicting no change", "least_change_taken_as_resolved": "0.65 eV"}, "hole barrier": {"bar": "missed, with an error in a change of substrate of 0.80 eV, against a bar of 0.40 and 1.71 for predicting no change", "least_change_taken_as_resolved": "0.8 eV"}}, "failed": {"a barrier's change between two metals on one substrate": "an error of 0.44 eV, against a bar of 0.40 and 0.38 for predicting no change", "work of separation": "an error in a change of 1.04 J/m², against a bar of 0.45 and 0.54 for predicting no change"}}, "known_limit": "Against measurements of liquid metals on crystals with a gap, this method's works of separation did worse than predicting no change. They are those of ideal, clean faces, and can be many times the measured ones, above all on diamond, SiC and nitrides.", "warnings": ["CdZnTe₂ is a small ordered cell, which stands for a crystal whose mixed atoms are usually disordered. Its gap and band edges may differ from a random one's by a few tenths of an eV.", "Nothing tests how far the two crystals would react in time, or whether this interface could be grown. Other faces, endings or oxygen contents can give very different values."], "substrate": {"formula": "CdZnTe2", "space_group": "P-4m2", "lattice_lengths_A": [4.431, 4.431, 6.381], "face": "(112)", "cells_in_the_ending": 1, "outer_planes_before_relaxing": "CdZnTe₂, CdZnTe₂ at 2.3 Å", "on_the_relaxed_bare_face": "each element's outermost atom lies at a depth of 0.0 Å for Te, 0.9 Å for Cd and 0.9 Å for Zn", "hse06_gap_eV": 1.53, "r2scan_rvv10_gap_without_spin_orbit_coupling_eV": 1.36, "spin_orbit_coupling_included": true, "bare_ionisation_energy_eV": 5.37, "bare_electron_affinity_eV": 3.84}, "film": {"formula": "LiPb", "space_group": "R-3m", "lattice_lengths_A": [4.973, 4.973, 6.115], "face": "(11-20)", "cells_in_the_ending": 1, "outer_planes_before_relaxing": "LiPb, LiPb at 2.5 Å", "on_the_relaxed_bare_face": "each element's outermost atom lies at a depth of 0.0 Å for Li and 0.0 Å for Pb", "note": "The lattice lengths are the unstrained crystal's, and the bare levels the strained film's.", "bare_work_function_eV": 3.87}, "fit": "3 cells of LiPb(11-20) on 1 of CdZnTe₂(112), with [2-201] along [1-10], in 56.0 Å² and 70 atoms; the film is strained by +3.5% and +2.8% in the plane and −3.3% along its normal", "values": {"electron_barrier_eV": 0.7, "hole_barrier_eV": 0.83, "work_of_separation_J_per_m2": 0.59, "shortest_distance_across_A": 2.73, "interface_dipole_eV": -0.67}, "standard_errors": {}, "definitions": {"electron_barrier_eV": "The substrate's conduction edge less the Fermi level.", "hole_barrier_eV": "The Fermi level less the substrate's valence edge.", "work_of_separation_J_per_m2": "The energy to part the interface into two relaxed slabs, with the film still strained.", "shortest_distance_across_A": "The shortest distance between an atom of the substrate and one of the film.", "interface_dipole_eV": "How far joining raises the film's levels against the substrate's, from where a common vacuum level puts them."}, "search": ["the learned potential PET-MAD, with D3's dispersion, relaxed 32 placings, and has a work of separation of 0.72 J/m² for this one", "CdZnTe₂ ends, before relaxing and in one cell of its face, in CdZnTe₂, CdZnTe₂ at 2.3 Å", "LiPb ends, before relaxing and in one cell of its face, in LiPb, LiPb at 2.5 Å", "CdZnTe₂'s indices are on its ordered cell's axes, and its (112) is the (110) face of its parent zincblende"], "other_endings": [], "bonding": "shortest distance across 2.73 Å (Li–Te, the film's atom first); contacts within 1.17 times their covalent radii and 0.7 Å of both atoms' shortest: Li–Te 7.1 per nm² at 2.73–2.96 Å, Pb–Zn 1.8 per nm² at 2.78 Å, Li–Zn 1.8 per nm² at 2.81 Å, Li–Cd 1.8 per nm² at 2.94 Å, Pb–Cd 3.6 per nm² at 2.97–3.38 Å", "structure": {"cell_A": [[6.266, 0.0, 0.0], [0.0, 8.943, 0.0], [0.0, 0.0, 46.08]], "symbols": "Te Cd Zn Te Te Cd Zn Te Te Cd Zn Te Te Cd Zn Te Te Cd Zn Te Te Cd Zn Te Te Cd Zn Te Te Cd Zn Te Te Cd Zn Te Te Cd Zn Te Li Pb Li Pb Li Pb Li Pb Li Pb Li Pb Li Pb Li Pb Li Pb Li Pb Li Pb Li Pb Li Pb Li Pb Li Pb", "substrate_atoms": 40, "positions_from_the_learned_potential_A": [[1.54, 8.49, 6.8], [2.68, 1.92, 7.62], [2.69, 6.33, 7.65], [1.32, 4.25, 6.97], [4.73, 6.3, 9.25], [0.09, 8.62, 9.21], [0.02, 4.15, 9.25], [4.75, 2.0, 9.44], [1.56, 4.1, 11.43], [3.13, 6.42, 11.55], [3.13, 1.95, 11.55], [1.57, 8.75, 11.64], [4.7, 1.9, 13.69], [0.0, 4.23, 13.78], [0.0, 8.7, 13.78], [4.7, 6.56, 13.87], [1.57, 8.65, 15.92], [3.13, 2.03, 16.02], [3.13, 6.5, 16.02], [1.57, 4.36, 16.11], [4.7, 6.45, 18.16], [0.0, 8.78, 18.25], [0.0, 4.31, 18.25], [4.7, 2.17, 18.34], [1.57, 4.26, 20.39], [3.13, 6.59, 20.49], [3.13, 2.11, 20.49], [1.57, 8.92, 20.58], [4.7, 2.07, 22.62], [0.02, 4.39, 22.72], [6.25, 8.87, 22.69], [4.71, 6.71, 22.81], [1.54, 8.77, 24.86], [3.11, 2.15, 24.92], [3.15, 6.67, 24.92], [1.6, 4.53, 25.04], [4.56, 6.64, 27.16], [0.35, 0.04, 27.37], [0.04, 4.59, 27.15], [4.79, 2.36, 27.17], [2.54, 7.65, 39.27], [3.58, 1.69, 39.28], [4.63, 0.2, 36.81], [1.49, 0.2, 36.89], [2.54, 7.65, 34.44], [3.58, 1.69, 34.44], [4.47, 0.31, 31.91], [1.44, 0.26, 32.2], [2.91, 7.25, 29.31], [2.58, 1.35, 29.39], [0.45, 1.69, 39.27], [1.49, 4.67, 39.28], [2.54, 3.18, 36.81], [5.67, 3.18, 36.89], [0.45, 1.69, 34.44], [1.49, 4.67, 34.44], [2.6, 3.19, 31.94], [5.71, 3.34, 32.01], [5.82, 1.72, 29.62], [1.32, 4.42, 29.59], [4.63, 4.67, 39.27], [5.67, 7.65, 39.28], [0.45, 6.16, 36.81], [3.58, 6.16, 36.89], [4.63, 4.67, 34.44], [5.67, 7.65, 34.44], [0.66, 6.08, 32.11], [3.72, 6.17, 32.03], [4.36, 4.49, 29.15], [6.17, 7.69, 29.96]], "relaxed_positions_A": [[1.54, 8.49, 6.8], [2.68, 1.92, 7.62], [2.69, 6.33, 7.65], [1.32, 4.25, 6.97], [4.73, 6.3, 9.25], [0.09, 8.62, 9.21], [0.02, 4.15, 9.25], [4.75, 2.0, 9.44], [1.56, 4.1, 11.43], [3.13, 6.42, 11.55], [3.13, 1.95, 11.55], [1.57, 8.75, 11.64], [4.7, 1.9, 13.69], [0.0, 4.23, 13.78], [0.0, 8.7, 13.78], [4.7, 6.56, 13.87], [1.57, 8.65, 15.92], [3.13, 2.03, 16.02], [3.13, 6.5, 16.02], [1.57, 4.36, 16.11], [4.7, 6.45, 18.16], [0.0, 8.78, 18.25], [0.0, 4.31, 18.25], [4.7, 2.17, 18.34], [1.57, 4.26, 20.39], [3.13, 6.59, 20.49], [3.13, 2.11, 20.49], [1.57, 8.92, 20.58], [4.68, 2.05, 22.63], [-0.0, 4.37, 22.72], [6.25, 8.86, 22.71], [4.72, 6.71, 22.79], [1.53, 8.75, 24.88], [3.08, 2.13, 24.94], [3.14, 6.65, 24.91], [1.59, 4.51, 25.03], [4.54, 6.63, 27.13], [0.29, -0.05, 27.4], [0.06, 4.61, 27.17], [4.84, 2.34, 27.14], [2.56, 7.63, 39.32], [3.6, 1.67, 39.33], [4.64, 0.18, 36.86], [1.51, 0.17, 36.95], [2.55, 7.63, 34.49], [3.6, 1.67, 34.49], [4.49, 0.37, 31.93], [1.5, 0.25, 32.2], [2.91, 7.3, 29.33], [2.58, 1.43, 29.4], [0.47, 1.67, 39.32], [1.51, 4.65, 39.33], [2.55, 3.16, 36.86], [5.69, 3.16, 36.95], [0.47, 1.67, 34.49], [1.51, 4.65, 34.49], [2.59, 3.23, 31.99], [5.65, 3.34, 31.99], [5.81, 1.72, 29.62], [1.32, 4.47, 29.64], [4.64, 4.65, 39.32], [5.69, 7.63, 39.33], [0.47, 6.14, 36.86], [3.6, 6.14, 36.95], [4.64, 4.65, 34.49], [5.69, 7.63, 34.49], [0.8, 6.04, 32.16], [3.86, 6.18, 32.02], [4.33, 4.46, 29.14], [6.17, 7.66, 30.07]], "largest_force_eV_per_A": 0.016}, "run_times": ["structure search with the learned potential PET-MAD and D3 (70 atoms): 99 s on 16 vCPUs (AMD EPYC).", "r²SCAN+rVV10 potentials and edges of a bulk crystal in our DFT code (4 atoms): 5 s on 16 vCPUs (AMD EPYC).", "HSE06 band edges of a bulk crystal in our DFT code (4 atoms): 8 s on 16 vCPUs (AMD EPYC).", "r²SCAN+rVV10 relaxation of a slab in our DFT code, 3 runs (30 to 70 atoms): 32 to 179 s each on 16 vCPUs (AMD EPYC, Intel Xeon).", "r²SCAN+rVV10 single point of a slab in our DFT code, 3 runs (30 to 70 atoms): 29 to 319 s each on 16 vCPUs (AMD EPYC, Intel Xeon)."]}